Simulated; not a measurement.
{"formula": "La4Ir3", "space_group": "I-43d", "property": "orbital make-up of the electronic states", "method": {"name": "r²SCAN, with Löwdin's projections of the states", "program": "our DFT code", "known_error": "In our tests on 61 crystals, our DFT code and VASP agreed within 0.05 eV on a centre and 1 point on a share nine times in ten, but another choice of orbitals often changes a share by 10 to 60% of itself, and typically moves a centre by 0.1 eV, or by 0.3 for an early metal's d and 0.7 for a metal's p."}, "notes": ["Our DFT code projects the states on free atoms' orbitals, made orthogonal by Löwdin's method, and our own script averages over energy, so counts and shares are approximate.", "A shell's centre is the mean energy of the middle 80% of its filled states, over all its element's atoms, and its marks are the means around their 10% and 90% points. Its count includes its share of the bonds, so a formally empty shell has one too.", "Energies are from the Fermi level, and states are counted down to −12 eV, or −17 for La 5d. A shell may have gaps between its marks, so its centre is a mean and needn't be a level. Weight in a distant band can pull a mark far out, and the centre too.", "Densities of states are of both spins, and are converged to about 5%, except beside narrow peaks and in dips. Those at the Fermi level are averaged over about 0.1 eV, so beside a steep edge they take in its tail.", "The rest of the states lies in shells that aren't named, such as most elements' outer s, or in no orbital, as between the atoms. Most metals' empty p shells aren't projected on, so their neighbours' counts and shares take in part of that weight.", "The d shell of La is wide enough to take in part of the neighbours' states, so its weight in the filled states and at the Fermi level can be too high.", "The f shell of La is empty in the free atom, so its count is mixed in from other states, and its weight in the filled states and at the Fermi level depends much on the projection.", "These states are calculated without spin–orbit coupling, which would split Ir 5d."], "values": {"filled_shells": {"La 5d": {"electrons_per_atom": 2.1, "centre_eV": -2.48, "lower_mark_eV": -3.5, "upper_mark_eV": -0.3}, "La 4f": {"electrons_per_atom": 0.2, "centre_eV": -1.98, "lower_mark_eV": -2.9, "upper_mark_eV": -0.7}, "Ir 5d": {"electrons_per_atom": 8.1, "centre_eV": -2.22, "lower_mark_eV": -3.1, "upper_mark_eV": -1.6}}, "states_at_the_fermi_level_per_eV_per_atom": 0.67, "mean_states_per_eV_per_atom_in_ranges_from_the_fermi_level": {"−1.5 to 0 eV": 0.34, "−0.3 to 0 eV": 0.59, "0 to 0.3 eV": 0.45, "0 to 1.5 eV": 0.83}, "shares_at_the_fermi_level_percent": {"La 5d": 55, "Ir 5d": 15, "La 4f": 6, "the rest": 25}, "states_at_the_fermi_level_per_eV_per_atom_of_its_element": {"La 5d": 0.64, "La 4f": 0.067, "Ir 5d": 0.23}}, "structure": {"cell": {"a": 8.986}, "sites": [["La", "16c", 0.0573, 0.0573, 0.0573], ["Ir", "12a", 0.375, 0, 0.25]], "relaxed_in": "r²SCAN", "starting_structure": "a guess, made by putting other elements into another crystal's structure, and relaxing or resizing it with learned potentials"}, "ground_state": {"method": "r²SCAN", "program": "our DFT code", "energy_above_hull_meV_per_atom": 0, "magnetic_order": "none"}, "notes_on_the_results": {"notes": ["Within 1.5 eV of the Fermi level the density of states, per eV and atom and averaged over about 0.1 eV, is highest (1.84) at the lower end of that range. Unaveraged, it is under 0.002, as in a gap or a very light band, from about −1.42 to −0.82 eV."]}, "run_times": {"this_property": ["Our DFT code, r²SCAN single point with density of states (14 atoms, 6×6×6 k-mesh, 11×11×11 k-mesh for the density of states): 46 s on 16 vCPUs (AMD EPYC)."]}}